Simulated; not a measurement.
{"material": "P6₃/mmc CrSb(0001) on R-3m CdCN₂(01-12)", "family": "metals on semiconductors and insulators", "design": {"substrate": "CdCN2", "film": "CrSb", "fit": 1}, "method": "One abrupt interface between two stoichiometric slabs in vacuum, at 0 K, with the film strained to the substrate. Indices are on the axes of each space group's standard setting. Each crystal was relaxed beforehand in r²SCAN+rVV10 in VASP. The learned potential PET-MAD ranked its faces and endings, and with D3 chose the arrangement, and but for magnetic metals and some other magnets set the film's thinning and inner displacements and each slab's far face, which DFT holds as they are. r²SCAN+rVV10 in our DFT code (PAW, 480 eV, dipole correction) relaxed up to 6 Å on each side of the interface, and the same atoms of each slab alone, for up to three pairs of endings. The values are those of the pair with the highest work of separation less the cost of its two cuts, which is the potential's less what the bare slabs gain in DFT. Band edges are those of the unstrained bulk crystals in HSE06, plus any spin–orbit shift from r²SCAN in VASP, lined up by the atoms' potentials in each slab's middle, and followed to the interface along any field there.", "check_against_measurements": {"summary": "The barriers were compared with published measurements on 249 pairs, whatever face was measured and with a pair's two barriers related by its measured gap, and were 0.45 eV off for electrons and 0.53 for holes (root mean square), with the largest misses on wide gaps. Their differences between two substrates under one metal beat predicting none, though for electrons only narrowly without the gaps of over 5 eV, but those between two metals on one substrate didn't: they were 0.44 eV off against 0.38, though 70% of those measured at 0.2 eV or more had the right sign. The works were compared with those of 62 pairs, mostly from liquid drops on ceramics or glass and then raised by 28% (the median by which the solid metals' calculated surface energies exceed their liquids' measured surface tensions), and were 0.76 J/m² too high on average, most of all on nitrides, SiC and diamond, and their differences were worse than predicting none (1.04 against 0.54 J/m²). The dipole is unchecked. Where two metals' barriers were calculated to differ by 0.65 eV or more, the measured difference was typically a third of that, so a ranking of metals is the calculation's, and may not hold in real contacts. The 25 electron barriers that were calculated at 0.6 eV or less, with 1.5 eV or more for holes, were 0.5 eV too low on average. About a fifth of the library was added after this comparison: most of its magnets, ordered alloys and semimetals, every crystal of over 24 atoms, and those with Pr, Nd or a noble gas. Eleven electron barriers with those metals, seven of them Cr's, were then 0.77 eV off, or 0.43 without Cr on BN, which was 2.2 eV too low. Three more were stopped unfinished.", "properties": {"electron barrier": {"bar": "missed, with an error in a change of substrate of 0.63 eV, against a bar of 0.40 and 1.31 for predicting no change", "least_change_taken_as_resolved": "0.65 eV"}, "hole barrier": {"bar": "missed, with an error in a change of substrate of 0.80 eV, against a bar of 0.40 and 1.71 for predicting no change", "least_change_taken_as_resolved": "0.8 eV"}}, "failed": {"a barrier's change between two metals on one substrate": "an error of 0.44 eV, against a bar of 0.40 and 0.38 for predicting no change", "work of separation": "an error in a change of 1.04 J/m², against a bar of 0.45 and 0.54 for predicting no change"}}, "known_limit": "Against measurements of liquid metals on crystals with a gap, this method's works of separation did worse than predicting no change. They are those of ideal, clean faces, and can be many times the measured ones, above all on diamond, SiC and nitrides. Our DFT code often warns that a k-mesh, which is shifted off Γ, lacks the crystal's symmetry. For 107 bulk crystals with that warning, the HSE06 gaps were within 0.1 eV of VASP's. Its effect on the slabs is untested.", "warnings": ["r²SCAN often makes a magnetic metal's moments too large, as it may CrSb's.", "Nothing tests how far the two crystals would react in time, or whether this interface could be grown. Other faces, endings or oxygen contents can give very different values."], "substrate": {"formula": "CdCN2", "space_group": "R-3m", "lattice_lengths_A": [3.533, 3.533, 14.586], "face": "(01-12)", "cells_in_the_ending": 1, "outer_planes_before_relaxing": "N, CdC at 0.5 Å, N at 1.0 Å, N at 2.8 Å", "on_the_relaxed_bare_face": "each element's outermost atom lies at a depth of 0.0 Å for N, 0.3 Å for C and 0.4 Å for Cd", "hse06_gap_eV": 3.6, "r2scan_rvv10_gap_without_spin_orbit_coupling_eV": 2.73, "spin_orbit_coupling_included": true, "bare_ionisation_energy_eV": 5.71, "bare_electron_affinity_eV": 2.11}, "film": {"formula": "CrSb", "space_group": "P6_3/mmc", "lattice_lengths_A": [4.161, 4.161, 5.501], "face": "(0001)", "cells_in_the_ending": 1, "outer_planes_before_relaxing": "Cr, Sb at 1.4 Å, Cr at 2.8 Å", "on_the_relaxed_bare_face": "each element's outermost atom lies at a depth of 0.0 Å for Cr and 1.3 Å for Sb", "space_group_note": "The group is that without the spins. The cell was relaxed in a magnetic order of lower symmetry.", "note": "The lattice lengths are the unstrained crystal's, and the bare levels the strained film's.", "bare_work_function_eV": 3.46}, "fit": "5 cells of CrSb(0001) on 4 of CdCN₂(01-12), with [1-100] along [2-1-10], in 74.5 Å² and 162 atoms; the film is strained by +1.4% and −2.0% in the plane and +0.3% along its normal", "values": {"electron_barrier_eV": 1.5, "hole_barrier_eV": 2.1, "work_of_separation_J_per_m2": 1.19, "shortest_distance_across_A": 1.97, "interface_dipole_eV": -0.14}, "standard_errors": {}, "definitions": {"electron_barrier_eV": "The substrate's conduction edge less the Fermi level.", "hole_barrier_eV": "The Fermi level less the substrate's valence edge.", "work_of_separation_J_per_m2": "The energy to part the interface into two relaxed slabs, with the film still strained.", "shortest_distance_across_A": "The shortest distance between an atom of the substrate and one of the film.", "interface_dipole_eV": "How far joining raises the film's levels against the substrate's, from where a common vacuum level puts them."}, "search": ["the learned potential PET-MAD, with D3's dispersion, relaxed 32 placings of 2 pairs of endings, and has a work of separation of 2.18 J/m² for this one", "CdCN₂ ends, before relaxing and in one cell of its face, in N, CdC at 0.5 Å, N at 1.0 Å, N at 2.8 Å", "CrSb ends, before relaxing and in one cell of its face, in Cr, Sb at 1.4 Å, Cr at 2.8 Å", "the potential has no spin, and was given V in place of Cr", "in the search, magnetic CrSb kept its bulk's structure throughout"], "other_endings": [], "bonding": "shortest distance across 1.97 Å (Cr–C, the film's atom first); contacts within 1.17 times their covalent radii and 0.7 Å of both atoms' shortest: Cr–C 2.7 per nm² at 1.97–2.45 Å, Cr–N 6.7 per nm² at 1.99–2.20 Å", "magnetism": ["bulk CrSb is antiferromagnetic, with 3.4 µB on Cr, which came lowest from 6 collinear starts in VASP's r²SCAN before it was relaxed, by 107 meV for each magnetic atom; longer and non-collinear orders weren't tried, and the real crystal's may differ", "in our DFT code's spheres, which differ from VASP's, its magnetic atoms nearest the interface have 2.6 to 3.3 µB on Cr, against 3.9 µB on Cr at the bare face; inside the slab they have 3.2 µB on Cr", "CrSb's cells are counted as magnetic ones, and its slab's moments needn't cancel", "with spins started as in the bulk, the joined cell has 16.3 µB, and its parts 20.2"], "moments_of_the_structures_atoms_bohr_magnetons": [0.0, -0.0, 0.0, 0.0, -0.0, -0.0, 0.0, -0.0, -0.0, -0.0, 0.0, 0.0, -0.0, 0.0, -0.0, -0.0, 0.0, -0.0, 0.0, -0.0, 0.0, 0.0, 0.0, -0.0, 0.02, 0.01, 0.0, -0.0, -0.0, 0.0, -0.0, 0.0, 0.0, -0.0, 0.0, 0.0, -0.0, 0.0, -0.0, -0.0, -0.0, 0.0, -0.0, -0.0, 0.0, -0.0, -0.0, -0.0, 0.0, 0.0, 0.0, -0.0, 0.01, 0.01, 0.01, -0.01, -0.0, 0.0, 0.0, 0.0, -0.0, -0.0, 0.0, -0.0, -0.0, -0.0, 0.0, 0.0, -0.0, -0.0, 0.0, -0.0, 0.0, -0.0, -0.0, 0.0, 0.0, -0.0, -0.0, 0.0, 0.0, -0.03, -0.04, -0.01, -0.0, 0.0, 0.0, 0.0, -0.0, -0.0, 0.0, -0.0, -0.0, 0.0, 0.0, 0.0, -0.0, -0.0, 0.0, -0.0, -0.0, 0.0, -0.0, 0.0, -0.0, 0.0, -0.0, 0.0, 0.01, 0.0, 0.01, -0.01, -0.27, 3.15, 0.03, -3.23, -0.02, 3.21, 0.0, -3.1, 0.0, 3.3, -0.27, 3.15, 0.03, -3.23, -0.02, 3.22, -0.01, -3.08, -0.04, 2.99, -0.27, 3.15, 0.02, -3.23, -0.02, 3.22, -0.01, -3.11, -0.03, 3.05, -0.27, 3.15, 0.03, -3.23, -0.01, 3.18, 0.01, -3.05, -0.02, 2.55, -0.27, 3.15, 0.03, -3.23, -0.02, 3.18, 0.01, -3.1, -0.01, 2.78], "structure": {"cell_A": [[-7.066, 0.0, 0.0], [-3.533, -10.545, 0.0], [0.0, 0.0, 46.08]], "symbols": "N Cd C N N Cd C N N Cd C N N Cd C N N Cd C N N Cd C N N Cd C N N Cd C N N Cd C N N Cd C N N Cd C N N Cd C N N Cd C N N Cd C N N Cd C N N Cd C N N Cd C N N Cd C N N Cd C N N Cd C N N Cd C N N Cd C N N Cd C N N Cd C N N Cd C N N Cd C N N Cd C N N Cd C N Sb Cr Sb Cr Sb Cr Sb Cr Sb Cr Sb Cr Sb Cr Sb Cr Sb Cr Sb Cr Sb Cr Sb Cr Sb Cr Sb Cr Sb Cr Sb Cr Sb Cr Sb Cr Sb Cr Sb Cr Sb Cr Sb Cr Sb Cr Sb Cr Sb Cr", "substrate_atoms": 112, "positions_from_the_learned_potential_A": [[-5.3, -3.39, 7.1], [-7.06, -2.0, 7.5], [-5.3, -4.57, 7.41], [-5.3, -0.49, 7.75], [-3.53, -2.14, 9.85], [-5.3, -0.65, 10.18], [-7.07, -3.29, 10.26], [-7.06, -4.45, 10.66], [-5.3, -0.96, 12.55], [-7.07, -4.73, 13.02], [-5.3, -2.1, 13.02], [-5.3, -3.23, 13.5], [-3.53, -5.05, 15.37], [-5.3, -3.55, 15.84], [-7.07, -0.91, 15.84], [-7.07, -2.05, 16.32], [-5.3, -3.87, 18.19], [-7.07, -2.37, 18.66], [-5.3, -5.0, 18.66], [-5.3, -0.86, 19.14], [-3.54, -2.69, 21.05], [-5.28, -1.1, 21.36], [-7.0, -3.83, 21.66], [-6.94, -4.94, 22.21], [-5.42, -1.45, 23.61], [-6.99, -5.44, 24.51], [-5.31, -2.5, 24.23], [-5.17, -3.53, 24.89], [-1.76, -3.39, 7.1], [-3.53, -2.0, 7.5], [-1.76, -4.57, 7.41], [-1.76, -0.49, 7.75], [-7.07, -2.14, 9.85], [-1.77, -0.65, 10.18], [-3.53, -3.29, 10.26], [-3.53, -4.45, 10.66], [-1.77, -0.96, 12.55], [-3.53, -4.73, 13.02], [-1.77, -2.1, 13.02], [-1.77, -3.23, 13.5], [-7.07, -5.05, 15.37], [-1.77, -3.55, 15.84], [-3.53, -0.91, 15.84], [-3.53, -2.05, 16.32], [-1.77, -3.87, 18.19], [-3.53, -2.37, 18.66], [-1.77, -5.0, 18.66], [-1.77, -0.86, 19.14], [-7.08, -2.75, 21.09], [-1.8, -1.15, 21.42], [-3.58, -3.79, 21.58], [-3.61, -4.91, 22.09], [-1.75, -1.52, 23.81], [-3.59, -5.27, 24.35], [-1.78, -2.63, 24.3], [-1.83, -3.76, 24.79], [-5.3, -8.67, 7.1], [-7.06, -7.28, 7.5], [-5.3, -9.84, 7.41], [-5.3, -5.76, 7.75], [-3.53, -7.41, 9.85], [-5.3, -5.92, 10.18], [-7.07, -8.57, 10.26], [-7.06, -9.72, 10.66], [-5.3, -6.24, 12.55], [-7.07, -10.01, 13.02], [-5.3, -7.37, 13.02], [-5.3, -8.5, 13.5], [-3.53, -10.33, 15.37], [-5.3, -8.82, 15.84], [-7.07, -6.19, 15.84], [-7.07, -7.32, 16.32], [-5.3, -9.14, 18.19], [-7.07, -7.64, 18.66], [-5.3, -10.28, 18.66], [-5.3, -6.14, 19.14], [-3.55, -7.87, 21.05], [-5.31, -6.39, 21.41], [-7.03, -9.04, 21.65], [-7.04, -10.16, 22.18], [-5.06, -7.03, 24.64], [-3.65, -0.01, 24.52], [-5.01, -8.09, 25.43], [-4.99, -9.39, 25.35], [-8.83, -8.67, 7.1], [-3.53, -7.28, 7.5], [-8.83, -9.84, 7.41], [-8.83, -5.76, 7.75], [-7.07, -7.41, 9.85], [-8.83, -5.92, 10.18], [-3.53, -8.57, 10.26], [-3.53, -9.72, 10.66], [-8.83, -6.24, 12.55], [-3.53, -10.01, 13.02], [-8.83, -7.37, 13.02], [-8.83, -8.5, 13.5], [-7.07, -10.33, 15.37], [-8.83, -8.82, 15.84], [-3.53, -6.19, 15.84], [-3.53, -7.32, 16.32], [-8.83, -9.14, 18.19], [-3.53, -7.64, 18.66], [-8.83, -10.28, 18.66], [-8.83, -6.14, 19.14], [-7.03, -7.94, 21.11], [-8.79, -6.33, 21.39], [-3.57, -9.02, 21.46], [-3.57, -10.18, 21.86], [-8.86, -6.7, 23.63], [-3.55, -10.5, 24.08], [-8.94, -7.8, 24.12], [-9.01, -8.91, 24.65], [-6.43, -4.46, 38.98], [-5.25, -2.35, 37.6], [-7.61, -2.35, 36.22], [-5.25, -2.35, 34.84], [-6.43, -4.46, 33.46], [-5.25, -2.35, 32.09], [-7.61, -2.35, 30.71], [-5.25, -2.35, 29.33], [-6.43, -4.46, 27.95], [-5.25, -2.35, 26.57], [-2.9, -6.57, 38.98], [-1.72, -4.46, 37.6], [-4.08, -4.46, 36.22], [-1.72, -4.46, 34.84], [-2.9, -6.57, 33.46], [-1.72, -4.46, 32.09], [-4.08, -4.46, 30.71], [-1.72, -4.46, 29.33], [-2.9, -6.57, 27.95], [-1.72, -4.46, 26.57], [-6.43, -0.24, 38.98], [-8.79, -8.68, 37.6], [-4.08, -8.68, 36.22], [-8.79, -8.68, 34.84], [-6.43, -0.24, 33.46], [-8.79, -8.68, 32.09], [-4.08, -8.68, 30.71], [-8.79, -8.68, 29.33], [-6.43, -0.24, 27.95], [-8.79, -8.68, 26.57], [-6.43, -8.68, 38.98], [-5.25, -6.57, 37.6], [-7.61, -6.57, 36.22], [-5.25, -6.57, 34.84], [-6.43, -8.68, 33.46], [-5.25, -6.57, 32.09], [-7.61, -6.57, 30.71], [-5.25, -6.57, 29.33], [-6.43, -8.68, 27.95], [-5.25, -6.57, 26.57], [-2.9, -2.35, 38.98], [-1.72, -0.24, 37.6], [-4.08, -0.24, 36.22], [-1.72, -0.24, 34.84], [-2.9, -2.35, 33.46], [-1.72, -0.24, 32.09], [-4.08, -0.24, 30.71], [-1.72, -0.24, 29.33], [-2.9, -2.35, 27.95], [-1.72, -0.24, 26.57]], "relaxed_positions_A": [[-5.3, -3.39, 7.1], [-7.06, -2.0, 7.5], [-5.3, -4.57, 7.41], [-5.3, -0.49, 7.75], [-3.53, -2.14, 9.85], [-5.3, -0.65, 10.18], [-7.07, -3.29, 10.26], [-7.06, -4.45, 10.66], [-5.3, -0.96, 12.55], [-7.07, -4.73, 13.02], [-5.3, -2.1, 13.02], [-5.3, -3.23, 13.5], [-3.53, -5.05, 15.37], [-5.3, -3.55, 15.84], [-7.07, -0.91, 15.84], [-7.07, -2.05, 16.32], [-5.3, -3.87, 18.19], [-7.07, -2.37, 18.66], [-5.3, -5.0, 18.66], [-5.3, -0.86, 19.14], [-3.56, -2.7, 20.99], [-5.3, -1.14, 21.39], [-7.01, -3.83, 21.51], [-6.95, -4.95, 22.04], [-5.51, -1.45, 23.62], [-6.95, -5.3, 24.4], [-5.35, -2.56, 24.13], [-5.17, -3.62, 24.73], [-1.76, -3.39, 7.1], [-3.53, -2.0, 7.5], [-1.76, -4.57, 7.41], [-1.76, -0.49, 7.75], [-7.07, -2.14, 9.85], [-1.77, -0.65, 10.18], [-3.53, -3.29, 10.26], [-3.53, -4.45, 10.66], [-1.77, -0.96, 12.55], [-3.53, -4.73, 13.02], [-1.77, -2.1, 13.02], [-1.77, -3.23, 13.5], [-7.07, -5.05, 15.37], [-1.77, -3.55, 15.84], [-3.53, -0.91, 15.84], [-3.53, -2.05, 16.32], [-1.77, -3.87, 18.19], [-3.53, -2.37, 18.66], [-1.77, -5.0, 18.66], [-1.77, -0.86, 19.14], [-7.09, -2.73, 20.98], [-1.82, -1.2, 21.46], [-3.56, -3.82, 21.49], [-3.55, -4.95, 22.0], [-1.82, -1.59, 23.73], [-3.52, -5.3, 24.36], [-1.74, -2.71, 24.22], [-1.7, -3.82, 24.74], [-5.3, -8.67, 7.1], [-7.06, -7.28, 7.5], [-5.3, -9.84, 7.41], [-5.3, -5.76, 7.75], [-3.53, -7.41, 9.85], [-5.3, -5.92, 10.18], [-7.07, -8.57, 10.26], [-7.06, -9.72, 10.66], [-5.3, -6.24, 12.55], [-7.07, -10.01, 13.02], [-5.3, -7.37, 13.02], [-5.3, -8.5, 13.5], [-3.53, -10.33, 15.37], [-5.3, -8.82, 15.84], [-7.07, -6.19, 15.84], [-7.07, -7.32, 16.32], [-5.3, -9.14, 18.19], [-7.07, -7.64, 18.66], [-5.3, -10.28, 18.66], [-5.3, -6.14, 19.14], [-3.53, -7.88, 21.01], [-5.28, -6.48, 21.56], [-7.05, -9.08, 21.56], [-7.08, -10.2, 22.06], [-5.2, -6.89, 24.4], [-3.69, -0.09, 24.49], [-5.22, -7.98, 25.14], [-5.11, -9.27, 25.1], [-8.83, -8.67, 7.1], [-3.53, -7.28, 7.5], [-8.83, -9.84, 7.41], [-8.83, -5.76, 7.75], [-7.07, -7.41, 9.85], [-8.83, -5.92, 10.18], [-3.53, -8.57, 10.26], [-3.53, -9.72, 10.66], [-8.83, -6.24, 12.55], [-3.53, -10.01, 13.02], [-8.83, -7.37, 13.02], [-8.83, -8.5, 13.5], [-7.07, -10.33, 15.37], [-8.83, -8.82, 15.84], [-3.53, -6.19, 15.84], [-3.53, -7.32, 16.32], [-8.83, -9.14, 18.19], [-3.53, -7.64, 18.66], [-8.83, -10.28, 18.66], [-8.83, -6.14, 19.14], [-7.02, -7.96, 21.05], [-8.78, -6.39, 21.45], [-3.56, -9.05, 21.39], [-3.59, -10.22, 21.76], [-8.78, -6.66, 23.73], [-3.61, -10.47, 24.07], [-8.88, -7.81, 24.14], [-8.99, -8.94, 24.58], [-6.46, -4.47, 38.99], [-5.29, -2.36, 37.61], [-7.64, -2.36, 36.23], [-5.29, -2.36, 34.85], [-6.46, -4.47, 33.47], [-5.29, -2.36, 32.09], [-7.67, -2.37, 30.68], [-5.28, -2.36, 29.31], [-6.42, -4.51, 27.97], [-5.21, -2.42, 26.57], [-2.93, -6.58, 38.99], [-1.75, -4.47, 37.61], [-4.11, -4.47, 36.23], [-1.75, -4.47, 34.85], [-2.93, -6.58, 33.47], [-1.75, -4.47, 32.09], [-4.13, -4.46, 30.7], [-1.77, -4.5, 29.32], [-2.93, -6.64, 27.73], [-1.72, -4.46, 26.66], [-6.46, -0.25, 38.99], [-8.82, -8.69, 37.61], [-4.11, -8.69, 36.23], [-8.82, -8.69, 34.85], [-6.46, -0.25, 33.47], [-8.82, -8.69, 32.09], [-4.14, -8.69, 30.74], [-8.89, -8.72, 29.32], [-6.5, -0.32, 27.82], [-8.58, -8.9, 26.6], [-6.46, -8.69, 38.99], [-5.29, -6.58, 37.61], [-7.64, -6.58, 36.23], [-5.29, -6.58, 34.85], [-6.46, -8.69, 33.47], [-5.29, -6.58, 32.09], [-7.67, -6.6, 30.67], [-5.23, -6.56, 29.36], [-6.44, -8.62, 28.15], [-5.46, -6.63, 26.54], [-2.93, -2.36, 38.99], [-1.75, -0.25, 37.61], [-4.11, -0.25, 36.23], [-1.75, -0.25, 34.85], [-2.93, -2.36, 33.47], [-1.75, -0.25, 32.09], [-4.15, -0.25, 30.69], [-1.74, -0.24, 29.35], [-2.85, -2.3, 27.94], [-1.91, -0.02, 26.57]], "largest_force_eV_per_A": 0.163}, "run_times": ["structure search with the learned potential PET-MAD and D3 (162 atoms): 318 s on 16 vCPUs (Intel Xeon).", "r²SCAN+rVV10 potentials and edges of a bulk crystal in our DFT code (4 atoms): 4 s on 16 vCPUs (AMD EPYC).", "HSE06 band edges of a bulk crystal in our DFT code (4 atoms): 6 s on 16 vCPUs (AMD EPYC).", "r²SCAN+rVV10 relaxation of a slab in our DFT code, 4 runs (50 to 162 atoms): 290 to 3,648 s each on 16 vCPUs (Intel Xeon).", "r²SCAN+rVV10 single point of a slab in our DFT code (162 atoms): 503 s on 60 vCPUs (AMD EPYC).", "r²SCAN+rVV10 single point of a slab in our DFT code, 2 runs (50 to 112 atoms): 159 to 305 s each on 16 vCPUs (Intel Xeon)."]}